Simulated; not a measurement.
{"formula": "Ba3Y2WO9", "space_group": "P-3m1", "property": "lattice thermal conductivity", "of": {"temperature_K": 300}, "method": {"name": "harmonic phonons by finite displacements in r²SCAN", "program": "Our DFT code for the forces and phonopy 4.13 for the interpolation, with our own scripts for the force constants and sums", "known_error": "In our tests of r²SCAN, 11 of 136 crystals with a measured structure had an imaginary mode, and in 7 crystals whose lowest mode was at 20i to 73i cm⁻¹, VASP's lay within 9 cm⁻¹ of it."}, "notes": ["The values leave out spin–orbit coupling.", "The remaining notes are on the crystal's structure and ground state.", "The gap in r²SCAN is typically 20 to 30% too narrow, by our tests."], "caution": "Some of these results are doubtful; see the notes after them.", "values": {"conductivity_W_per_m_K": null}, "structure": {"cell": {"a": 6.041, "c": 7.373}, "sites": [["Ba", "1a", 0, 0, 0], ["Ba", "2d", "1/3", "2/3", 0.3137], ["Y", "2d", "1/3", "2/3", 0.8285], ["W", "1b", 0, 0, 0.5], ["O", "3e", 0.5, 0, 0], ["O", "6i", 0.1511, 0.8489, 0.6496]], "relaxed_in": "r²SCAN", "starting_structure": "a guess, made by putting other elements into another crystal's structure, and relaxing or resizing it with learned potentials"}, "ground_state": {"method": "r²SCAN", "program": "our DFT code", "energy_above_hull_meV_per_atom": 0, "magnetic_order": "none"}, "notes_on_the_results": {"notes": ["No conductivity was calculated, since the Boltzmann equation needs every phonon to be real.", "There are imaginary modes at 3 of the 4 wavevectors that were calculated. The lowest calculated mode is 115i cm⁻¹ at A. It has 100% of its kinetic energy on O, and moves the atoms mostly perpendicular to c. O moves furthest. So the crystal would distort at 0 K, unless zero-point motion prevents it. Heat can make such a structure stable, which harmonic phonons can't show."]}, "run_times": {"this_property": ["Our DFT code, r²SCAN single point (15 atoms, 144 k-points): 15 s on 4 vCPUs (AMD EPYC).", "Our DFT code, r²SCAN single point, 56 runs: from 11 s (15 atoms, 144 k-points) to 32 s (30 atoms, 72 k-points) on 16 vCPUs (AMD EPYC), summing to 20 min.", "Our DFT code, r²SCAN DFPT permittivity and Born charges with their ground state (15 atoms, 36 k-points, further k-points of its own for the field's response): 15 s on 16 vCPUs (AMD EPYC).", "phonopy, phonon spectrum and thermal properties from given force constants (15 atoms): 4 s on 4 vCPUs (AMD EPYC).", "phonopy, phonon density of states from given force constants (15 atoms): 3 s on 4 vCPUs (AMD EPYC).", "Together these used 5.6 vCPU-hours."]}}